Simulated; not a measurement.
{"series": "O replaced by 2 X (7.8 per nm², or 3/2 for each (1×1) cell of the unreconstructed face), on bare rutile TiO₂(110)", "what_changes": "the halogen X", "about": "These values are gathered from the members' own records, and the series may have further members that aren't given here. A pair of members is compared in the methods that have both. The methods disagree on it if two put it in opposite orders, each by more than any stated margin, and it's otherwise too close to tell if one is within that margin. Signs are counted likewise. A percentage is null where the mean size is within the margin. Agreement between methods doesn't show that they're right.", "quantities": [{"quantity": "the mean energy of O(surface) + 2 HX(g) → 2 X(surface) + H₂O(g), in eV", "methods_and_checks": ["r²SCAN+rVV10, on the lowest structures that a search on learned potentials and DFT's relaxations found. A mean or a change counts from the starting surface. RPBE, rev-vdW-DF2 and HSE06 are single points on the r²SCAN+rVV10 structures and lattice, and of those only rev-vdW-DF2 has dispersion. The cell keeps the untreated lattice, so a modified layer can be strained. Energies have no zero-point, thermal or spin–orbit terms, and none is a barrier. These values haven't been checked against measurements."], "members": [{"member": "F", "note": "Back bonds broken in the cell, besides those of the atoms that were exchanged: 4. Added atoms that lie beneath a neighbour: 8. Atoms other than H, N, O, S and halogens that lie over 1.2 Å from the starting places that they best match: 3 Ti (up to 2.0 Å; 3 lifted by over 1.5 Å, and at most 1.6).", "r²SCAN+rVV10": -1.42, "RPBE": -1.03, "rev-vdW-DF2": -1.22, "HSE06": -1.19}, {"member": "Cl", "note": "Back bonds broken in the cell, besides those of the atoms that were exchanged: 5. Added atoms that lie beneath a neighbour: 3. Atoms other than H, N, O, S and halogens that lie over 1.2 Å from the starting places that they best match: 3 Ti (up to 4.7 Å; 2 lifted by over 1.5 Å, and at most 3.8).", "r²SCAN+rVV10": -0.25, "RPBE": 0.26, "rev-vdW-DF2": -0.22, "HSE06": 0.02}], "agreement": {"margin": 0.03, "all methods": {"on_each_member's_sign": {"agree": 1, "disagree": 1}, "on_each_pair's_order": {"agree": 1, "disagree": 0}}, "RPBE against r²SCAN+rVV10": {"on_each_member's_sign": {"agree": 1, "disagree": 1}, "on_each_pair's_order": {"agree": 1, "disagree": 0}, "mean_difference": 0.45, "mean_absolute_difference_as_percent_of_the_mean_size": 53.9, "mean_absolute_difference_in_changes_between_members_as_percent_of_their_mean_size": 10.3}, "rev-vdW-DF2 against r²SCAN+rVV10": {"on_each_member's_sign": {"agree": 2, "disagree": 0}, "on_each_pair's_order": {"agree": 1, "disagree": 0}, "mean_difference": 0.115, "mean_absolute_difference_as_percent_of_the_mean_size": 13.8, "mean_absolute_difference_in_changes_between_members_as_percent_of_their_mean_size": 14.5}, "HSE06 against r²SCAN+rVV10": {"on_each_member's_sign": {"agree": 1, "disagree": 0, "too_close_to_tell": 1}, "on_each_pair's_order": {"agree": 1, "disagree": 0}, "mean_difference": 0.25, "mean_absolute_difference_as_percent_of_the_mean_size": 29.9, "mean_absolute_difference_in_changes_between_members_as_percent_of_their_mean_size": 3.4}}}, {"quantity": "the rise of the vacuum level over the slab's inside, in eV", "methods_and_checks": ["r²SCAN+rVV10, on the lowest structures that a search on learned potentials and DFT's relaxations found. A mean or a change counts from the starting surface. RPBE, rev-vdW-DF2 and HSE06 are single points on the r²SCAN+rVV10 structures and lattice, and of those only rev-vdW-DF2 has dispersion. The cell keeps the untreated lattice, so a modified layer can be strained. Energies have no zero-point, thermal or spin–orbit terms, and none is a barrier. These values haven't been checked against measurements. A rebuilt layer's shift of levels depends on the structure that its search ended in, which all the methods share. In 76 such layers a second search moved it by a mean 22% (0.24 eV) in r²SCAN+rVV10, and by up to 2 eV, with a change of sign. It moved 78 plain overlayers' shifts by a mean 4%, and seven of those by 0.05 to 0.5 eV."], "members": [{"member": "F", "r²SCAN+rVV10": 1.45, "RPBE": 1.41, "rev-vdW-DF2": 1.36, "HSE06": 1.55}, {"member": "Cl", "r²SCAN+rVV10": 1.34, "RPBE": 1.39, "rev-vdW-DF2": 1.2, "HSE06": 1.38}], "agreement": {"margin": 0.03, "all methods": {"on_each_member's_sign": {"agree": 2, "disagree": 0}, "on_each_pair's_order": {"agree": 0, "disagree": 0, "too_close_to_tell": 1}}, "RPBE against r²SCAN+rVV10": {"on_each_member's_sign": {"agree": 2, "disagree": 0}, "on_each_pair's_order": {"agree": 0, "disagree": 0, "too_close_to_tell": 1}, "mean_difference": 0.005, "mean_absolute_difference_as_percent_of_the_mean_size": 3.2, "mean_absolute_difference_in_changes_between_members_as_percent_of_their_mean_size": 81.8}, "rev-vdW-DF2 against r²SCAN+rVV10": {"on_each_member's_sign": {"agree": 2, "disagree": 0}, "on_each_pair's_order": {"agree": 1, "disagree": 0}, "mean_difference": -0.115, "mean_absolute_difference_as_percent_of_the_mean_size": 8.2, "mean_absolute_difference_in_changes_between_members_as_percent_of_their_mean_size": 45.5}, "HSE06 against r²SCAN+rVV10": {"on_each_member's_sign": {"agree": 2, "disagree": 0}, "on_each_pair's_order": {"agree": 1, "disagree": 0}, "mean_difference": 0.07, "mean_absolute_difference_as_percent_of_the_mean_size": 5.0, "mean_absolute_difference_in_changes_between_members_as_percent_of_their_mean_size": 54.5}}}, {"quantity": "the energy to take off TiX₄(g), in eV", "methods_and_checks": ["r²SCAN+rVV10. Each value is one local removal from the lowest structure that a search found, with ligands from within 5 Å. What stays behind was only relaxed, so a value is an upper bound, and can jump by several eV between members with the atom that was within reach and how well its hole heals. All the methods share those structures, so their agreement doesn't make such a jump a trend in etching. None has been checked against a measurement. RPBE, rev-vdW-DF2 and HSE06 are single points on the r²SCAN+rVV10 structures and lattice, and of those only rev-vdW-DF2 has dispersion. The cell keeps the untreated lattice, so a modified layer can be strained. Energies have no zero-point, thermal or spin–orbit terms, and none is a barrier."], "members": [{"member": "F", "note": "Bonds cut: 4 Ti–F and 1 Ti–O. It had 4 of its 4 ligands already. With the rest in its lowest known form it would be 1.87 eV in r²SCAN+rVV10.", "r²SCAN+rVV10": 4.04, "RPBE": 1.27, "rev-vdW-DF2": 3.2, "HSE06": 2.81}, {"member": "Cl", "note": "Bonds cut: 2 Ti–Cl. It had 4 of its 4 ligands already.", "r²SCAN+rVV10": 0.27, "RPBE": -1.64, "rev-vdW-DF2": 0.1, "HSE06": -0.71}], "agreement": {"margin": 0.03, "all methods": {"on_each_member's_sign": {"agree": 1, "disagree": 1}, "on_each_pair's_order": {"agree": 1, "disagree": 0}}, "RPBE against r²SCAN+rVV10": {"on_each_member's_sign": {"agree": 1, "disagree": 1}, "on_each_pair's_order": {"agree": 1, "disagree": 0}, "mean_difference": -2.34, "mean_absolute_difference_as_percent_of_the_mean_size": 108.6, "mean_absolute_difference_in_changes_between_members_as_percent_of_their_mean_size": 22.8}, "rev-vdW-DF2 against r²SCAN+rVV10": {"on_each_member's_sign": {"agree": 2, "disagree": 0}, "on_each_pair's_order": {"agree": 1, "disagree": 0}, "mean_difference": -0.505, "mean_absolute_difference_as_percent_of_the_mean_size": 23.4, "mean_absolute_difference_in_changes_between_members_as_percent_of_their_mean_size": 17.8}, "HSE06 against r²SCAN+rVV10": {"on_each_member's_sign": {"agree": 1, "disagree": 1}, "on_each_pair's_order": {"agree": 1, "disagree": 0}, "mean_difference": -1.1, "mean_absolute_difference_as_percent_of_the_mean_size": 51.3, "mean_absolute_difference_in_changes_between_members_as_percent_of_their_mean_size": 6.6}}}]}